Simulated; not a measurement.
{"subject": "a clean grain boundary", "material": "TaN (WC type)", "boundary": "(32-54) twin boundary", "method": "Plane-wave PAW DFT in our DFT code, at 0 K, without vibrations or spin–orbit coupling. The cell is a periodic bicrystal of 108 atoms, with two equivalent boundaries about 13 Å apart. r²SCAN relaxed its atoms (to 0.01 eV/Å, from a shaken start in place of the program's test for saddles) and its third vector, with the other two held at r²SCAN's bulk lattice. The boundary's energy is the bicrystal's excess over the perfect crystal, on the same k-points in the plane. The work of separation is the energy to part one boundary into two faces in the same repeat, so it has no plastic work and no larger reconstruction. The faces are as the cut leaves them, and may keep part of the boundary. r²SCAN relaxed the faces on a coarser mesh, and their energy is on the bicrystal's. The values in PBEsol and RPBE are single points on r²SCAN's structures, scaled evenly to each method's own bulk volume. The bicrystal's mesh has 72 k-points, a Gaussian smearing of 0.15 eV is extrapolated to none, and the smooth cutoff's middle is 510 eV in r²SCAN, 480 eV in PBEsol and 480 eV in RPBE. The search for lower electronic states was on for these energies.", "search": "Potentials only proposed the structures. 2,755 trials, many with annealing, varied the grains' slide and the boundary's number of atoms, in repeats of up to 2 coincidence cells, at the crystal's own composition. Most ran on the learned potential NEP89, and the learned potential PET-MAD ranked the best. The first two searches, which were independent, did not end on the same energy. r²SCAN relaxed 5 candidates, and this is the lowest that ended soundly, or the simplest within 0.003 J/m² plus 0.7% of it. The cut is the weakest that the potential found among 99 flat and wavy ones, with the two weakest compared in r²SCAN.", "lab_check": "Our energies of conducting compounds' boundaries have no lab check, as we found no usable measurement.", "our_tests": "These are of samples from all our crystals. Of 62 boundaries searched again, about three times as long and from other seeds, 4 fell by 3 to 5% in energy and no other by over 1%. In 30, grains 1.7 times as thick changed the energy by 1.3% on average (at most 6.5%), and the excess volume by 0.03 Å (10% of its mean). Relaxing 13 again, with no symmetry and the program's own tolerances and test for saddles, left 12 within 0.5%, while one grain of the other transformed. On six, VASP's r²SCAN was within 3% of our DFT code's in the work of separation, and in the energy within 4%, or 0.003 J/m² for a twin of 0.02.", "doubts": ["Its work of separation is an upper bound, as a larger repeat or a further search may find a weaker cut."], "geometry": {"relation": "The upper grain is the lower one turned by 180° about the boundary's normal.", "disorientation_deg": 89, "lower_grain's_directions": {"x": "[-24-2-3]"}, "r²SCAN_lattice_constants_A": [2.937, 2.937, 2.885], "in_series": ["twins by 180° about the boundary's normal"]}, "boundary_energy_J_m2": {"r²SCAN": 3.218, "PBEsol": 3.212, "RPBE": 2.716}, "work_of_separation_J_m2": {"r²SCAN": 3.54, "PBEsol": 3.84, "RPBE": 2.77}, "agreement": "The methods agree on the sign of the boundary's energy, and span 16% of r²SCAN's value. The methods agree on the sign of the work of separation, and span 30% of r²SCAN's value.", "r²SCAN_plain_faces": {"about": "r²SCAN relaxed the perfect crystal's slab, 14 Å thick or more and in its smallest repeat, at the flat cut on this plane that the potential found weakest. Where the grains' planes differ, it's the mean of their two slabs. The work to those faces is the work of that cleaving less the boundary's energy.", "work_of_cleaving_the_perfect_crystal_J_m2": 6.96, "work_of_separation_to_those_faces_J_m2": 3.74}, "r²SCAN_form": {"about": "A bond joins unlike atoms within 2.78 Å, so any between like atoms go uncounted. An atom is disturbed if its nearest shells, of twelve or more atoms, lie, as a root mean square, over a tenth of the shortest bond from their places in either grain. A hole's radius is the distance from its middle to the nearest nucleus. Counts are for one boundary.", "excess_volume_A3_per_A2": 0.57, "repeat_in_coincidence_cells": 1, "repeat's_area_A2": 47.5, "the_boundary's_plane_is": "no mirror or glide plane", "disturbed_atoms_per_nm2": 54.7, "net_bonds_missing_per_nm2": 21.1, "bonds_cut_in_separation_per_nm2": 23.2, "shortest_distances_A": {"bicrystal": {"N–N": 2.52, "N–Ta": 2.01, "Ta–Ta": 2.84}, "bulk": {"N–N": 2.88, "N–Ta": 2.23, "Ta–Ta": 2.88}}, "roomiest_hole's_radius_A": {"bicrystal": 2.14, "bulk": 1.84}}, "r²SCAN_sites": {"about": "The 12 most disturbed of the boundary's unlike sites, and then the bulk's.", "columns": ["element", "height_over_the_boundary_A", "in_each_repeat", "bonds", "shortest_bond_A", "mean_bond_A", "voronoi_volume_A3", "bader_charge_e", "moment_muB"], "rows": [["Ta", 0.32, 1, 4, 2.01, 2.19, 14.0, 1.31, 0.0], ["Ta", 0.16, 1, 3, 2.04, 2.07, 14.5, 1.26, 0.02], ["N", 0.12, 1, 4, 2.01, 2.11, 11.9, -1.62, 0.0], ["Ta", 0.25, 1, 5, 2.08, 2.28, 12.8, 1.54, 0.18], ["N", 0.86, 1, 5, 2.1, 2.14, 11.0, -1.69, 0.01], ["Ta", 0.65, 1, 5, 2.1, 2.21, 13.2, 1.82, 0.01], ["N", 0.9, 1, 6, 2.17, 2.28, 11.5, -1.78, 0.0], ["N", -0.94, 1, 5, 2.07, 2.12, 10.4, -1.66, 0.01], ["N", 1.74, 1, 5, 2.04, 2.13, 11.0, -1.71, 0.01], ["N", -1.33, 1, 5, 2.13, 2.17, 11.4, -1.68, 0.0], ["Ta", -1.07, 1, 5, 2.16, 2.21, 12.7, 1.64, 0.0], ["N", -1.58, 1, 6, 2.18, 2.31, 12.0, -1.67, 0.01], ["Ta", "bulk", null, 6, 2.23, 2.23, 10.8, 1.66, 0.0], ["N", "bulk", null, 6, 2.23, 2.23, 10.8, -1.66, 0.0]]}, "r²SCAN_other_forms": [{"repeat_in_coincidence_cells": 1, "boundary_energy_J_m2": 3.234, "excess_volume_A3_per_A2": 0.87}, {"repeat_in_coincidence_cells": 1, "boundary_energy_J_m2": 3.427, "excess_volume_A3_per_A2": 0.47}], "r²SCAN_structure": {"about": "The relaxed bicrystal, in Cartesian Å. One boundary lies at z = 12.82, and the other at about 0.", "cell": [[6.543, 0.0, 0.0], [-2.544, 7.259, 0.0], [0.0, 0.0, 25.641]], "atoms": ["N -0.65 2.55 0.12", "Ta 5.35 0.52 0.16", "Ta 2.26 0.80 0.25", "Ta 3.97 3.12 0.32", "Ta 1.38 5.02 0.65", "N -0.51 6.01 0.86", "N 1.90 2.85 0.90", "N 2.20 6.63 1.74", "Ta 4.15 5.76 1.81", "Ta 0.06 2.61 2.08", "N 4.67 3.71 2.17", "N 0.75 0.51 2.54", "Ta 0.21 6.69 2.71", "N 0.80 4.53 2.90", "Ta 2.73 3.44 3.06", "N 3.34 1.38 3.52", "Ta 5.33 0.34 3.54", "N 3.43 5.44 3.89", "Ta -1.15 4.40 4.02", "N -0.54 2.30 4.29", "Ta 1.42 1.24 4.47", "N -0.48 6.38 4.79", "Ta 1.49 5.32 4.92", "N 2.11 3.21 5.21", "Ta 4.05 2.15 5.38", "N 4.70 0.04 5.68", "Ta 4.11 6.25 5.83", "N 4.74 4.13 6.13", "Ta 0.16 3.08 6.28", "N 0.79 0.97 6.59", "Ta 0.21 7.16 6.75", "N 0.85 5.06 7.05", "Ta 2.79 4.00 7.19", "N 3.43 1.89 7.49", "Ta 5.38 0.82 7.65", "N 3.47 5.98 7.95", "Ta -1.11 4.92 8.10", "N -0.48 2.81 8.37", "Ta 1.47 1.76 8.55", "N -0.42 6.89 8.88", "Ta 1.55 5.82 9.07", "N 2.18 3.73 9.32", "Ta 4.12 2.68 9.46", "N 4.75 0.57 9.76", "Ta -2.37 6.78 9.92", "N 4.80 4.61 10.10", "Ta 0.22 3.60 10.35", "N 0.80 1.47 10.53", "Ta 2.79 0.47 10.85", "N 1.07 5.40 11.24", "Ta 3.07 4.53 11.39", "N 3.49 2.37 11.49", "Ta 5.48 1.48 11.75", "N 3.44 6.65 11.88", "N 4.65 4.71 12.95", "Ta -1.35 6.74 12.98", "Ta 1.74 6.46 13.07", "Ta 0.03 4.14 13.14", "Ta 2.62 2.24 13.47", "N 4.51 1.25 13.68", "N 2.10 4.41 13.72", "N 1.80 0.63 14.56", "Ta -0.15 1.50 14.63", "Ta 3.94 4.65 14.90", "N -0.67 3.55 14.99", "N 3.25 6.75 15.36", "Ta 3.79 0.57 15.53", "N 3.20 2.73 15.72", "Ta 1.27 3.82 15.88", "N 0.66 5.88 16.34", "Ta -1.33 6.92 16.36", "N 0.57 1.82 16.71", "Ta 5.15 2.86 16.84", "N 4.54 4.95 17.11", "Ta 2.58 6.01 17.29", "N 4.48 0.88 17.62", "Ta 2.51 1.94 17.74", "N 1.89 4.05 18.03", "Ta -0.05 5.11 18.20", "N -0.70 7.22 18.50", "Ta -0.11 1.01 18.65", "N -0.74 3.12 18.95", "Ta 3.84 4.18 19.10", "N 3.21 6.29 19.41", "Ta 3.79 0.10 19.57", "N 3.15 2.20 19.87", "Ta 1.21 3.26 20.01", "N 0.57 5.37 20.31", "Ta -1.38 6.43 20.47", "N 0.53 1.28 20.77", "Ta 5.11 2.34 20.92", "N 4.48 4.45 21.19", "Ta 2.53 5.50 21.37", "N 4.42 0.36 21.70", "Ta 2.45 1.44 21.89", "N 1.82 3.53 22.15", "Ta -0.12 4.58 22.28", "N -0.75 6.69 22.58", "Ta 6.37 0.48 22.74", "N -0.80 2.65 22.92", "Ta 3.78 3.65 23.17", "N 3.20 5.79 23.35", "Ta 1.21 6.79 23.67", "N 2.93 1.86 24.06", "Ta 0.93 2.73 24.21", "N 0.51 4.89 24.31", "Ta -1.48 5.78 24.57", "N 0.56 0.61 24.70"]}, "notes_on_the_results": {"doubts": ["In r²SCAN the bicrystal is spin-polarised.", "In r²SCAN and RPBE the cleaved cell is spin-polarised."]}, "run_times": ["search for the boundary's low forms, on the learned potential NEP89 (in LAMMPS) and the learned potential PET-MAD, 4 runs: 1,079 to 1,619 s each on 16 vCPUs (AMD EPYC, Intel Xeon).", "r²SCAN relaxation of the bulk, in our DFT code (2 atoms): 33 s on 16 vCPUs (AMD EPYC).", "r²SCAN relaxation of one form of the boundary, with single points of it and of the perfect crystal, in our DFT code, 4 runs (100 to 112 atoms): 2,081 to 4,856 s each on 16 vCPUs (Intel Xeon, Intel Xeon 6975P-C, Intel Xeon Platinum 8488C).", "r²SCAN relaxation of one form of the boundary, with single points of it and of the perfect crystal, in our DFT code (216 atoms): 2,852 s on 32 vCPUs (AMD EPYC 9755).", "r²SCAN single points of the bicrystal and the perfect crystal, in our DFT code (108 atoms): 3,290 s on 32 vCPUs (Intel Xeon).", "search for the weakest cut, on the learned potential PET-MAD (108 atoms): 114 s on 16 vCPUs (Intel Xeon).", "r²SCAN relaxation and single point of the cleaved cell, in our DFT code, 2 runs (108 atoms): 10,110 to 13,429 s each on 32 vCPUs (AMD EPYC, Intel Xeon).", "PBEsol relaxation of the bulk, in our DFT code (2 atoms): 27 s on 16 vCPUs (AMD EPYC).", "PBEsol single points of the bicrystal and the perfect crystal, in our DFT code (108 atoms): 60 s on one H100.", "PBEsol single point of the cleaved cell, in our DFT code (108 atoms): 58 s on one H100.", "RPBE relaxation of the bulk, in our DFT code (2 atoms): 26 s on 16 vCPUs (AMD EPYC).", "RPBE single points of the bicrystal and the perfect crystal, in our DFT code (108 atoms): 47 s on one H100.", "RPBE single point of the cleaved cell, in our DFT code (108 atoms): 121 s on one H100.", "r²SCAN single points of the bicrystal and the perfect crystal, in our DFT code, 2 runs (100 to 108 atoms): 100 to 114 s each on one H100.", "search for the perfect crystal's weakest flat cut, on the learned potential PET-MAD (62 atoms): 38 s on 8 vCPUs (AMD EPYC).", "r²SCAN relaxation and single point of the cleaved cell, in our DFT code (62 atoms): 250 s on one H100."]}